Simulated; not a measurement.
{"series": "Interstitials at the intrinsic stacking fault on (1 1 1) in zinc-blende GaAs", "what_changes": "the guest", "about": "These values are gathered from the members' own records, and the series may have further members that aren't given here. A pair of members is compared in the methods that have both. The methods disagree on it if two put it in opposite orders, each by more than any stated margin, and it's otherwise too close to tell if one is within that margin. Signs are counted likewise. A percentage is null where the mean size is within the margin. Agreement between methods doesn't show that they're right.", "quantities": [{"quantity": "the segregation energy on the lowest site found in the fault's own layers, in eV", "methods_and_checks": [{"for": ["interstitial H, at a charge of +1", "interstitial Li, at a charge of +1", "interstitial Na, at a charge of +1", "interstitial Cu, at a charge of +1"], "about": "Each energy is against a site far from the fault, and is negative where the fault binds the guest. The fault is polar: in r²SCAN an electron's potential energy steps by +0.002 eV across it, as the height rises towards the cation face. So a positive guest lies 0.002 eV higher anywhere below the fault, until free carriers screen the step. Its energies are shifted to count from the crystal on the other side, with the repeated cell's own field taken out. Every method takes r²SCAN's step, so they agree more than they otherwise would. r²SCAN relaxed a member in VASP 6.6.1, with plane waves and PAW, and any other functional is a single point on that structure, scaled to its own volume but for HSE06, which had one k-point and adds r²SCAN's change from that to its mesh. No segregation energy has been checked against a measurement. Any checks and tests that are quoted were made in another program, our DFT code, on like cells. On 33 cases in semiconductors, the two programs' segregation energies differed on average by 0.005 eV (2%) in r²SCAN and 0.004 (2%) in HSE06, and at most by 0.04 of 1.5 eV."}, {"for": ["interstitial He, neutral"], "about": "Each energy is against a site far from the fault, and is negative where the fault binds the guest. r²SCAN relaxed a member in VASP 6.6.1, with plane waves and PAW, and any other functional is a single point on that structure, scaled to its own volume but for HSE06, which had one k-point and adds r²SCAN's change from that to its mesh. No segregation energy has been checked against a measurement. Any checks and tests that are quoted were made in another program, our DFT code, on like cells. On 33 cases in semiconductors, the two programs' segregation energies differed on average by 0.005 eV (2%) in r²SCAN and 0.004 (2%) in HSE06, and at most by 0.04 of 1.5 eV."}], "members": [{"member": "interstitial H, at a charge of +1", "r2SCAN": -0.051, "HSE06": -0.053, "PBEsol": -0.054}, {"member": "interstitial He, neutral", "r2SCAN": -0.189, "HSE06": -0.194, "PBEsol": -0.171}, {"member": "interstitial Li, at a charge of +1", "note": "A relaxation ended before it had converged.", "r2SCAN": -0.026, "HSE06": -0.02, "PBEsol": -0.056}, {"member": "interstitial Na, at a charge of +1", "r2SCAN": -0.443, "HSE06": -0.449, "PBEsol": -0.427}, {"member": "interstitial Cu, at a charge of +1", "r2SCAN": -0.089, "HSE06": 0.007, "PBEsol": -0.036}], "agreement": {"margin": 0.01, "all methods": {"on_each_member's_sign": {"agree": 4, "disagree": 0, "too_close_to_tell": 1}, "on_each_pair's_order": {"agree": 7, "disagree": 2, "too_close_to_tell": 1}}, "HSE06 against r2SCAN": {"on_each_member's_sign": {"agree": 4, "disagree": 0, "too_close_to_tell": 1}, "on_each_pair's_order": {"agree": 8, "disagree": 2}, "mean_difference": 0.0178, "mean_absolute_difference_as_percent_of_the_mean_size": 14.4, "mean_absolute_difference_in_changes_between_members_as_percent_of_their_mean_size": 22.1}, "PBEsol against r2SCAN": {"on_each_member's_sign": {"agree": 5, "disagree": 0}, "on_each_pair's_order": {"agree": 7, "disagree": 2, "too_close_to_tell": 1}, "mean_difference": 0.0108, "mean_absolute_difference_as_percent_of_the_mean_size": 15.0, "mean_absolute_difference_in_changes_between_members_as_percent_of_their_mean_size": 19.2}}}]}